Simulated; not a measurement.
{"formula": "Zr2PdAu", "space_group": "Pmc2_1", "property": "Bader charges", "method": {"name": "r²SCAN, with Bader's analysis of the density", "program": "our DFT code", "known_error": "In our tests on over 100 crystals, our DFT code's and VASP's mean charges of an element differed by 0.01 e in the median, and by about 0.3 e at most, in perchlorates, where our DFT code's match a calculation with all the electrons."}, "notes": ["A Bader charge is not an oxidation state: in a salt it's usually smaller, and in an alloy it also counts how the atoms share the space.", "Our own script averages the atoms' charges, and gives any maximum of the density on a bond between two like atoms of a non-metal or metalloid to those atoms.", "Electrons between the atoms, as in an electride, count as an atom's unless the density has a maximum there.", "The values leave out spin–orbit coupling."], "caution": "The crystal's structure or ground state is in some doubt; see the notes after the results.", "values": {"mean_charges_e": {"Zr": 1.64, "Pd": -1.53, "Au": -1.75}, "mean_basin_volumes_Å3": {"Zr": 14.9, "Pd": 23.4, "Au": 25.7}}, "structure": {"cell": {"a": 4.42, "b": 5.562, "c": 6.405}, "sites": [["Zr", "2a", 0, 0.1218, 0], ["Zr", "2b", 0.5, 0.3974, 0.343], ["Pd", "2a", 0, 0.4007, 0.6239], ["Au", "2b", 0.5, 0.0971, 0.715]], "relaxed_in": "r²SCAN", "starting_structure": "a guess, made by putting other elements into another crystal's structure, and relaxing or resizing it with learned potentials"}, "ground_state": {"method": "r²SCAN", "program": "our DFT code", "energy_above_hull_meV_per_atom": 21, "magnetic_order": "ferromagnetic", "kind_of_order_is_decided_in_this_method": false}, "notes_on_the_results": {"notes": ["The remaining notes are on the crystal's structure and ground state.", "The magnetic order is undecided, since the lowest states are too close to rank with confidence. DFT often gives a metal weak moments that the real one lacks, so this one's may not be real."]}, "run_times": {"this_property": ["Our DFT code, r²SCAN single point with Bader charges (8 atoms, 588 k-points, spin-polarised): 61 s on 16 vCPUs (AMD EPYC)."]}}